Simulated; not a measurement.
{"formula": "Fr2Pb2O3", "space_group": "I2_13", "property": "band gap", "method": {"name": "HSE06, without phonons or spin–orbit coupling, but for the values that name the coupling", "program": "dft", "known_error": "In our tests on 56 compounds of Tl, Pb or Bi, HSE06 without spin–orbit coupling missed the measured gap by 0.5 eV on average, and was usually too wide."}, "notes": ["The change that spin–orbit coupling makes to the gap is from HSE06 made self-consistent with it.", "In our tests on 16 gaps under 4 eV, HSE06 with the coupling was 0.2 eV narrower than measured on average, and it can be 1 eV narrower in an ionic crystal.", "The remaining notes are on the crystal's structure and ground state.", "Nearly all the compounds of Fr from which the hull is built are copies of like elements' compounds, so a missing competing phase is likelier than usual."], "structure": {"cell": {"a": 9.141}, "sites": [["Fr", "8a", 0.0027, 0.0027, 0.0027], ["Pb", "8a", 0.2369, 0.2369, 0.2369], ["O", "12b", 0.2515, 0, 0.25]], "relaxed_in": "r²SCAN+rVV10", "starting_structure": "a guess, made by putting other elements into another crystal's structure, with its cell estimated from like compounds, by learned potentials and a fit to DFT's volumes"}, "values": {"band_gap_eV": 2.5, "gap_type": "direct", "valence_top_at": "H", "conduction_bottom_at": "H", "least_direct_gap_eV": 2.5, "band_gap_with_spin_orbit_eV": 1.88, "least_direct_gap_with_spin_orbit_eV": 1.88}, "ground_state": {"method": "r²SCAN+rVV10", "program": "dft", "energy_above_hull_meV_per_atom": 0, "band_gap_eV": 2.02, "band_gap_with_spin_orbit_eV": 1.43, "magnetic_order": "none"}, "run_times": {"this_property": ["HSE06 single point with band energies, 2 runs (14 atoms, 3×3×3 k-mesh): 32 s (bands at 1 k-point) and 40 s (bands at 2 k-points) on 32 vCPUs (Intel Xeon).", "HSE06+SOC single point with band energies (14 atoms, 3×3×3 k-mesh, bands at 1 k-point): 52 min on 16 vCPUs (Intel Xeon).", "Together these used 15 vCPU-hours."]}}